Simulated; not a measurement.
{"formula": "Zr5Mn4Ir", "space_group": "P4/mmm", "property": "altermagnetism and spin splitting", "method": {"name": "r²SCAN", "program": "dft", "known_error": "Its classing of a given order agreed with a second analysis for all 137 antiferromagnets in our tests, so it is as sure as the calculated order and structure."}, "notes": ["The values leave out spin–orbit coupling.", "The remaining notes are on the crystal's structure and ground state.", "r²SCAN can give a metal moments that are too large, or that the real one lacks, and can choose the wrong order.", "r²SCAN's large moments on Mn made several metals' volumes over 5% too large in our tests."], "caution": "The crystal's structure or ground state is in some doubt; see the notes after the results.", "values": {"is_altermagnet": false, "largest_spin_moment_within_a_sphere_μB": 3.69}, "structure": {"cell": {"a": 3.103, "c": 19.38}, "sites": [["Zr", "1a", 0, 0, 0], ["Zr", "2g", 0, 0, 0.2055], ["Zr", "2g", 0, 0, 0.4073], ["Mn", "2h", 0.5, 0.5, 0.1016], ["Mn", "2h", 0.5, 0.5, 0.306], ["Ir", "1d", 0.5, 0.5, 0.5]], "relaxed_in": "r²SCAN", "starting_structure": "a guess, made by putting other elements into a known structure and scaling its cell"}, "ground_state": {"method": "r²SCAN", "program": "dft", "energy_above_hull_meV_per_atom": 141, "magnetic_order": "antiferromagnetic"}, "notes_on_the_results": {"notes": ["In the calculated order, spins are parallel out to 3.10 Å, and opposed in all of the Mn1–Mn1 pairs at 3.94 Å and in all of the Mn1–Mn2 pairs at 3.96 Å. An element's sites are numbered as they come in the structure. The real crystal's pattern can be another.", "It isn't an altermagnet, since an inversion takes one spin's atoms to the other's, which makes the two spins' bands the same at every k-point. None of the orders that were searched is one.", "The remaining notes are on the crystal's structure and ground state.", "The crystal's relaxation moved far from the starting structure."]}}